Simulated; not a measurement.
{"property": "binding of a point defect to a dislocation", "host": "Cu", "host_structure": "fcc", "dislocation": "1/2⟨110⟩ edge dislocation", "burgers_vector": "1/2⟨110⟩, 2.52 Å long", "line": "⟨112⟩", "glide_plane": "{111}", "defect": "Pd in place of Cu", "series": ["Substitutes for Cu, and its vacancy, at the 1/2⟨110⟩ edge dislocation in Cu, by defect", "Pd in place of Cu at the dislocations of Cu, by dislocation", "Substitutional Pd at the 1/2⟨110⟩ edge dislocation in fcc elements, by host"], "definition": "The defect's energy in the perfect crystal less that at its best place found at the core, each over the same cell without it, so that a positive value means attraction. The defect is defined by the atoms added and removed, and may take any shape.", "cell": "A periodic cell of 744 atoms, 8.7 Å long along the line, has two straight dislocations of opposite sign. Each lies 22 Å from the nearest other, and the cell was strained to cancel its mean normal stresses across the line, which leaves shear stresses of up to 0.7 GPa. Like dislocations repeat every 39 Å on a glide plane, which makes a split or spread core narrower than a lone one. One dislocation takes the defect.", "method": "Plane-wave PAW DFT in our DFT code, at 0 K, with no vibrations or spin–orbit coupling. Every run has a cutoff of 330 eV (the middle of its fade, and below the program's default for many elements), with our DFT code's larger frozen core for Cu, and Gaussian smearing of 0.25 eV. PBEsol relaxed the structures, at its own lattice. The values in r²SCAN and RPBE are single points on those, scaled to each one's own volume. Each supercell's energy follows our DFT code's search for lower electronic states, magnetic ones included. The reference is a perfect supercell of 288 atoms with the same length along the line. Forces are under 0.02 eV/Å, with the atoms over 10 Å across the line from the defect held, on a 1×1×2 k-mesh that is shifted by a quarter step. Half-shifted meshes of 2×2×7 and 3×3×7 in the two cells, run from the same moments with no new search, change PBEsol's binding by -0.05 eV, which is added to each method's value. They also decide between places within 0.08 eV.", "search": "At the core the learned potential PET-MAD made 47 relaxations, from unlike sites and from random leaps. DFT relaxed 6 structures: the lowest of those and some sites picked for their strain or bonding. The perfect crystal was searched likewise, with 1 in DFT.", "known_errors": "This kind of calculation narrowly missed its check against measurements. r²SCAN gave 9 of 13 bindings within a factor of 1.5 (median error 18%), while H in Al, N in Fe, O in Ta and Ag in Al were 36 to 70% too weak. Differences between like cases had 13 of 16 signs right, but a median error of 53%, where 50% was allowed. That covers only the hosts Al, Fe, Ni, Cu, Ag, Ta and W. In a test with embedded-atom potentials, this cell bound a vacancy 16% more strongly in Al and 26% more strongly in Cu than a cell over twice as wide. In 5 DFT repeats, a line at least half as long again changed the binding by 0.015 eV (3%) on average. In 11 random cases, a search twice as wide and from another seed changed none by over 0.03 eV (3%). On nine bindings in Al, Cu, Mo and W, eight of them in smaller cells, r²SCAN in VASP differed by 0.012 eV (2%) on average, and by at most 0.035 eV (9%). On 27 in Al, Nb and Ta it differed by 0.029 eV (4%) on average, and most for Fe, whose moments differed too: by 0.12 eV (14%) in Ta, and by 0.23 eV in Nb, where our DFT code found no binding. In 58 tests of r²SCAN, PBEsol and RPBE on small cells, these settings gave forces within 0.5% of those at 600 eV with the default cores.", "binding_energy_eV": {"PBEsol": 0.16, "r²SCAN": 0.17, "RPBE": 0.11}, "agreement": "All find attraction. They span 0.06 eV, or 41% of their mean size.", "by_place": {"about": "PBEsol's binding at each unlike place that it relaxed, on the relaxations' mesh, plus the finer meshes' change of the best place's binding. So the other rows can be 0.1 eV off.", "columns": ["x from the core's middle (Å)", "y", "the clean site's volume (% over the crystal's)", "nearest atoms", "binding (eV)"], "rows": [[-5.3, 1.3, 5.8, "13 Cu at 2.50–2.92 Å", 0.16], [4.1, 1.3, 5.9, "13 Cu at 2.50–2.96 Å", 0.16], [-4.0, 1.3, 5.8, "13 Cu at 2.50–2.99 Å", 0.16], [15.9, -0.4, 0.0, "12 Cu at 2.55–2.57 Å", 0.0, "between the dislocations"], [-4.8, -2.9, -2.6, "12 Cu at 2.49–2.59 Å", -0.11], [4.8, -0.8, -2.5, "11 Cu at 2.46–2.60 Å", -0.15]]}, "structures_in_PBEsol": {"about": "Of the main states. Atoms are given in Å from the guest, with z along the line, and at the core y normal to {111}. The crystal's nearest neighbours are 2.52 Å apart. A Löwdin charge depends on its basis, and suits only a comparison of the two places.", "clean_core": {"atoms_unlike_the_crystal's_by_common_neighbour_analysis_in_4.36_ang_of_line": {"bcc": 2, "hcp": 10, "other": 8}}, "at_the_core": {"ang_from_the_core's_middle": 5.5, "side": "away from the extra half-plane (stretched)", "clean_site's_Voronoi_volume_percent_over_the_crystal's": 5.8, "nearest_atoms": "13 Cu at 2.50–2.92 Å", "ang_off_its_site": 0.02, "host_atoms_that_moved_over_0.3_bonds": 0, "Lowdin_charge_e": -0.2, "moment_added_to_the_cell_muB": 0.0, "atoms": ["Pd 0.00 0.00 0.00", "Cu 0.57 -2.18 -1.10", "Cu -0.65 -2.13 1.20", "Cu -1.30 2.11 0.61", "Cu 1.42 2.04 0.65", "Cu -1.40 0.05 2.15", "Cu 1.37 -0.03 -2.19", "Cu 0.05 2.05 -1.59", "Cu 1.40 -0.01 2.25", "Cu -1.39 0.07 -2.26", "Cu -2.72 0.13 -0.09", "Cu 2.73 -0.01 0.07", "Cu -1.83 -2.01 -0.95", "Cu 1.74 -2.11 1.03", "Cu 0.05 2.02 2.78", "Cu 2.71 1.99 -1.54", "Cu -2.59 2.14 -1.61"]}, "in_the_perfect_crystal": {"nearest_atoms": "12 Cu at 2.56 Å", "ang_off_its_site": 0.0, "host_atoms_that_moved_over_0.3_bonds": 0, "Lowdin_charge_e": -0.21, "moment_added_to_the_cell_muB": 0.0, "atoms": ["Pd 0.00 0.00 0.00", "Cu 1.28 0.00 2.21", "Cu -1.28 0.00 -2.21", "Cu 1.28 0.00 -2.21", "Cu -1.28 0.00 2.21", "Cu 0.00 -2.09 1.48", "Cu 1.28 -2.09 -0.74", "Cu -1.28 -2.09 -0.74", "Cu 0.00 2.09 -1.48", "Cu 1.28 2.09 0.74", "Cu -1.28 2.09 0.74", "Cu -2.56 0.00 0.00", "Cu 2.56 0.00 0.00", "Cu 0.00 -2.06 -2.90", "Cu 0.00 2.06 2.90", "Cu -2.52 -2.06 1.46", "Cu 2.52 -2.06 1.46", "Cu 2.52 2.06 -1.46", "Cu -2.52 2.06 -1.46"]}}, "run_times": ["PBEsol relaxation of the host alone in the dipole's cell, with a search for lower electronic states, in our DFT code (744 atoms): 177 s on one H200.", "a search of a defect's sites and shapes, with the learned potential PET-MAD, 2 runs (288 to 744 atoms): 90 to 241 s each on 16 vCPUs (AMD EPYC, Intel Xeon).", "PBEsol relaxation of the defect in the dipole's cell, with a search for lower electronic states, in our DFT code, 3 runs (744 atoms): 176 to 179 s each on one H100.", "PBEsol relaxation of the defect in the dipole's cell, with a search for lower electronic states, in our DFT code, 3 runs (744 atoms): 164 to 172 s each on one H200.", "PBEsol single point of the host alone in the dipole's cell, on a finer mesh, in our DFT code (744 atoms): 81 s on one H200.", "PBEsol single point of the defect in the dipole's cell, on a finer mesh, in our DFT code, 2 runs (744 atoms): 113 to 119 s each on one H100.", "PBEsol single point of the defect in the dipole's cell, on a finer mesh, in our DFT code (744 atoms): 87 s on one H200.", "r²SCAN single point of the defect in the dipole's cell, with a search for lower electronic states, in our DFT code (744 atoms): 283 s on one H100.", "r²SCAN single point of the host alone in the dipole's cell, with a search for lower electronic states, in our DFT code (744 atoms): 252 s on one H200.", "RPBE single point of the defect in the dipole's cell, with a search for lower electronic states, in our DFT code (744 atoms): 159 s on one H200.", "RPBE single point of the host alone in the dipole's cell, with a search for lower electronic states, in our DFT code (744 atoms): 149 s on one H200.", "PBEsol relaxation of the host alone in the perfect supercell, with a search for lower electronic states, in our DFT code (288 atoms): 675 s on 16 vCPUs (AMD EPYC).", "PBEsol relaxation of the defect in the perfect supercell, with a search for lower electronic states, in our DFT code (288 atoms): 975 s on 16 vCPUs (AMD EPYC).", "PBEsol single point of the host alone in the perfect supercell, on a finer mesh, in our DFT code (288 atoms): 26 s on one H200.", "PBEsol single point of the defect in the perfect supercell, on a finer mesh, in our DFT code (288 atoms): 32 s on one H100.", "r²SCAN single point of the defect in the perfect supercell, with a search for lower electronic states, in our DFT code (288 atoms): 1,779 s on 16 vCPUs (AMD EPYC).", "r²SCAN single point of the host alone in the perfect supercell, with a search for lower electronic states, in our DFT code (288 atoms): 1,146 s on 16 vCPUs (AMD EPYC).", "RPBE single point of the defect in the perfect supercell, with a search for lower electronic states, in our DFT code (288 atoms): 1,026 s on 16 vCPUs (AMD EPYC).", "RPBE single point of the host alone in the perfect supercell, with a search for lower electronic states, in our DFT code (288 atoms): 707 s on 16 vCPUs (AMD EPYC)."]}